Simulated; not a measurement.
{"formula": "BeSc6Br10", "space_group": "P-1", "property": "band gap", "method": {"name": "HSE06, without phonons or spin–orbit coupling", "program": "dft", "known_error": "We have no test on such magnets, and in our tests on 44 magnetic insulators of 3d metals HSE06 missed the measured gap by 0.7 eV on average."}, "notes": ["Whether the gap is direct is judged in the zone of the magnetic cell, which is twice as large as the crystal's primitive cell and folds its bands.", "The remaining notes are on the crystal's structure and ground state.", "r²SCAN+rVV10 can choose the wrong magnetic order, or give one to a crystal that really has none."], "values": {"band_gap_eV": 0.49, "gap_type": "indirect", "least_direct_gap_eV": 0.61, "sizes_of_the_largest_moments_within_atomic_spheres_μB": {"Sc": 0.2}}, "structure": {"cell": {"a": 6.702, "b": 8.489, "c": 8.547, "alpha": 107.52, "beta": 96.95, "gamma": 104.79}, "sites": [["Be", "1a", 0, 0, 0], ["Sc", "2i", 0.0303, 0.7044, 0.9117], ["Sc", "2i", 0.1145, 0.04, 0.7499], ["Sc", "2i", 0.3599, 0.1305, 0.174], ["Br", "2i", 0.0889, 0.3696, 0.8192], ["Br", "2i", 0.2071, 0.7357, 0.647], ["Br", "2i", 0.2664, 0.0894, 0.4632], ["Br", "2i", 0.3557, 0.4541, 0.2725], ["Br", "2i", 0.4543, 0.8163, 0.0907]], "relaxed_in": "r²SCAN+rVV10", "starting_structure": "a guess, made by putting other elements into another crystal's structure, and relaxing or resizing it with learned potentials"}, "ground_state": {"method": "r²SCAN+rVV10", "program": "dft", "energy_above_hull_meV_per_atom": 8, "band_gap_eV": 0.11, "magnetic_order": "antiferromagnetic"}, "run_times": {"this_property": ["HSE06 single point with band energies, 3 runs (34 atoms, 8 k-points, spin-polarised): from 2.0 min (bands at 8 k-points) to 2.9 min (bands at 15 k-points) on 32 vCPUs (Intel Xeon), summing to 7.2 min."]}}